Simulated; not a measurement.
{"property": "how strain changes a point defect's energies", "host": "rutile GeO2", "formula": "GeO2", "defect": "N on a site of O paired with N on a site of O", "symbol": "N_O–N_O", "method": "Plane-wave PAW DFT, in a supercell of 144 sites with one k-point away from Γ, Gaussian smearing of 0.01 eV and no symmetry, at 0 K and without vibrations, dispersion or spin–orbit coupling. Each charge starts from its own lowest site, structure and spin, which a search of many sites, rebonded shapes and random moves had found in r²SCAN and HSE06, without strain and with an older build. HSE06 relaxed the atoms to 0.005 eV/Å without strain, and to 0.01 at each strain of the series. DD-r²SCAN and r²SCAN each moved the atoms again, without strain. Each method has its own lattice and elastic constants, and its cutoff's middle is 510 eV in HSE06, 570 eV in DD-r²SCAN and 570 eV in r²SCAN. DD-r²SCAN is a dielectric-dependent global hybrid on r²SCAN, whose 24.9% of exact exchange is the inverse of r²SCAN's optical permittivity. G₀W₀ gives only the slope of the host's gap, on r²SCAN's orbitals and lattice and among 4×4×4 k-points, and warned that its gap or screening isn't converged. Each relaxed cell was searched for lower electronic states, with an open shell's net spin held. A strained one starts from the unstrained structure and magnetic order, so another form may come lower under strain. Dipoles come from the stress less the perfect supercell's, averaged over the defect's own symmetry. Charged formation energies have Kumagai and Oba's correction, with r²SCAN's static permittivity and its slope in the strain. Their dipoles take the band edge's own slope, in place of the program's estimated offset.", "known_error": "Against measurements, and as a share of their mean size, HSE06 missed the volumes of 12 dopants in Si, Ge, GaAs and diamond by 20% on average, the pressure shifts of 16 levels in Si, Ge, GaAs and InP by 19%, and the traceless dipoles of 6 defects in Si and diamond by 26%, with every clear sign right. Most of those levels' shifts are largely the band's own. No other host was checked, and so no oxide or nitride.", "definitions": "Strain and stress are positive in tension. The conventional cell's a lies along x and its b in the plane of x and y, and tensors are listed as xx, yy, zz, yz, xz and xy. The elastic dipole is minus the formation energy's slope in the strain, with the atoms' chemical potentials fixed. The relaxation volume is that energy's slope in the pressure, where 1 Å³ is 6.24 meV/GPa. It's the crystal's change of volume at a fixed number of sites. An atom's listed neighbours are only its nearest, and may leave out bonds that are over about a tenth longer. A charged defect's values depend on where its electrons go, and have the Fermi level tied to the valence band's top unless they name the conduction band. Where a strain splits either edge, dipoles and slopes take its mean, while the series takes the highest valence state and the lowest conduction one. Under biaxial strain the crystal is a film on the named plane with a free face, and under uniaxial stress a bar along the named direction with free sides, both by linear elasticity. Slopes are for the printed orientation under each equivalent plane or direction. The series takes at each sign the one that lowers the energy most, as if the defect could turn. Each charge is oriented and turned by itself, so the difference of two charges' printed slopes needn't be a level's. The values hold only for the printed form and its copies under the host's symmetry. Any form on an unlike site or along an unlike bond wasn't strained, though it can lie close in energy and have slopes of the other sign.", "notes": ["By the search it can also take the charge -2, +3 and +4, at which it wasn't strained.", "All the methods share a supercell and k-point that needn't have the host's symmetry. Where an unpaired electron has nearly equal orbitals to choose from, that can pick one or turn the dipole."], "host_crystal": {"space_group": "P4_2/mnm", "a_b_c_Å": {"HSE06": [4.408, 4.408, 2.861], "DD-r²SCAN": [4.369, 4.369, 2.844], "r²SCAN": [4.412, 4.412, 2.87]}, "volume_per_atom_Å3": {"HSE06": 9.27, "DD-r²SCAN": 9.05, "r²SCAN": 9.31}, "bulk_modulus_GPa": {"HSE06": 244, "DD-r²SCAN": 274, "r²SCAN": 241}, "elastic_constants_in_HSE06_GPa": {"C11": 330, "C12": 179, "C13": 183, "C33": 603, "C44": 158, "C66": 261}, "band_gap_eV": {"HSE06": 3.85, "DD-r²SCAN": 5.43, "r²SCAN": 2.5}, "gap_under_pressure_meV_per_GPa": {"HSE06": 52.8, "DD-r²SCAN": 52.1, "r²SCAN": 51.4, "G₀W₀": 64.3}, "dipole_to_add_per_unit_charge_for_the_conduction_band_in_HSE06_eV": [11.6, 11.6, 20.1, 0.0, 0.0, 0.0]}, "states": [{"charge": 2, "net_spin_μB": 0, "structure_in_HSE06": {"point_group_within_0.1_Å": "1", "in_words": "One N lies between the sites, with 1 N at 1.22 Å and 1 Ge at 1.81 Å. One N has 1 N at 1.22 Å and 1 Ge at 1.86 Å, and lies 0.36 Å from a site of O, which in the perfect crystal has 3 neighbours at a mean 1.88 Å. A site of O, which in the perfect crystal has 3 neighbours at a mean 1.88 Å, is empty, with 3 Ge at 2.05 to 2.17 Å from its middle. The host's other largest moves are Ge by 0.46 Å.", "nearest_atoms_Å": ["N -0.01 -0.06 0.06", "N -1.04 0.37 0.55", "Ge 0.35 -1.53 1.05", "Ge -2.14 1.19 -0.71", "Ge 0.01 -1.24 -2.12", "Ge 2.54 1.22 -0.60"]}, "Bader_charges_and_volumes_in_HSE06": "N -0.51 e and 9.8 Å³; N -0.62 e and 9.4 Å³; the perfect host's Ge +2.64 e and 5.9 Å³; the perfect host's O -1.32 e and 11.0 Å³", "elastic_dipole_eV": {"HSE06": [17.4, 20.4, 19.1, -3.3, 5.4, -2.8], "DD-r²SCAN": [17.7, 20.9, 19.8, -3.7, 5.6, -2.9], "r²SCAN": [16.9, 19.8, 18.5, -3.5, 5.3, -3.1]}, "relaxation_volume_Å3": {"HSE06": 12.4, "DD-r²SCAN": 11.4, "r²SCAN": 12.2}, "relaxation_volume_with_the_Fermi_level_at_the_conduction_band_Å3": {"HSE06": 29.3, "DD-r²SCAN": 28.1, "r²SCAN": 28.7}, "slopes_of_the_formation_energy": {"meV_per_%_of_biaxial_strain": {"(0 0 1)": {"HSE06": -262, "DD-r²SCAN": -265, "r²SCAN": -254}}, "meV_per_%_of_strain_under_uniaxial_stress": {"[1 0 0]": {"HSE06": -50, "DD-r²SCAN": -46, "r²SCAN": -46}, "[0 1 0]": {"HSE06": -93, "DD-r²SCAN": -93, "r²SCAN": -88}}}}, {"charge": 0, "net_spin_μB": 2, "structure_in_HSE06": {"point_group_within_0.04_Å": "2/m", "in_words": "One N has 3 Ge at 1.91 to 1.93 Å, and lies on a site of O, which in the perfect crystal has 3 neighbours at a mean 1.88 Å. A second has the same distances. The largest moments, in μB, are 0.78 on N and 0.78 on N.", "nearest_atoms_Å": ["N 0.87 -1.34 0.00", "N -0.86 1.34 0.00", "Ge -0.01 -2.22 1.45", "Ge 0.02 2.22 -1.45", "Ge 0.02 2.22 1.45", "Ge -0.01 -2.22 -1.45", "Ge 2.24 0.02 0.00", "Ge -2.24 -0.02 0.00"]}, "Bader_charges_and_volumes_in_HSE06": "N -1.15 e and 11.5 Å³; N -1.15 e and 11.5 Å³", "elastic_dipole_eV": {"HSE06": [5.9, 6.3, 8.7, 0.0, 0.0, 1.2], "DD-r²SCAN": [6.7, 7.3, 9.3, 0.0, 0.0, 1.7], "r²SCAN": [5.8, 6.1, 8.3, 0.0, 0.0, 0.7]}, "relaxation_volume_Å3": {"HSE06": 4.3, "DD-r²SCAN": 4.3, "r²SCAN": 4.2}, "slopes_of_the_formation_energy": {"meV_per_%_of_biaxial_strain": {"(0 0 1)": {"HSE06": -70, "DD-r²SCAN": -83, "r²SCAN": -68}}, "meV_per_%_of_strain_under_uniaxial_stress": {"[1 0 0]": {"HSE06": -16, "DD-r²SCAN": -17, "r²SCAN": -15}, "[0 1 0]": {"HSE06": -22, "DD-r²SCAN": -26, "r²SCAN": -21}}}}, {"charge": -1, "net_spin_μB": 1, "structure_in_HSE06": {"point_group_within_0.04_Å": "1", "in_words": "One N has 3 Ge at 1.82 to 1.83 Å, and lies on a site of O, which in the perfect crystal has 3 neighbours at a mean 1.88 Å. One N has 3 Ge at 1.90 to 1.91 Å, and lies on a site of O, which in the perfect crystal has 3 neighbours at a mean 1.88 Å. The largest moments, in μB, are 0.74 on N.", "nearest_atoms_Å": ["N -0.25 -1.11 0.71", "N 0.25 1.11 -0.71", "Ge 1.07 1.95 0.68", "Ge 1.08 1.93 -2.12", "Ge -1.05 -0.16 -0.73", "Ge 1.12 -2.45 0.71", "Ge -1.11 -0.22 2.15"]}, "Bader_charges_and_volumes_in_HSE06": "N -1.63 e and 12.0 Å³; N -1.19 e and 11.5 Å³", "elastic_dipole_eV": {"HSE06": [7.6, 7.1, 8.7, 0.8, 0.3, -2.6], "DD-r²SCAN": [8.5, 8.0, 9.3, 0.8, 0.2, -2.9], "r²SCAN": [7.4, 6.7, 8.3, 1.2, 0.4, -1.9]}, "relaxation_volume_Å3": {"HSE06": 5.0, "DD-r²SCAN": 4.9, "r²SCAN": 4.8}, "relaxation_volume_with_the_Fermi_level_at_the_conduction_band_Å3": {"HSE06": -3.5, "DD-r²SCAN": -3.4, "r²SCAN": -3.4}, "slopes_of_the_formation_energy": {"meV_per_%_of_biaxial_strain": {"(0 0 1)": {"HSE06": -94, "DD-r²SCAN": -108, "r²SCAN": -89}}, "meV_per_%_of_strain_under_uniaxial_stress": {"[1 0 0]": {"HSE06": -30, "DD-r²SCAN": -32, "r²SCAN": -29}, "[0 1 0]": {"HSE06": -22, "DD-r²SCAN": -25, "r²SCAN": -19}}}}], "levels": [{"transition": "(+2/0)", "notes": ["These charges' lowest forms are different centres, on unlike sites, along unlike axes or with their parts exchanged. So this level and its shifts hold only if the defect can move from one to the other."], "above_the_valence_band_eV": {"HSE06": 1.45, "DD-r²SCAN": 1.72, "r²SCAN": 0.4}, "growth_of_its_distance_from_the_valence_band_meV_per_GPa": {"HSE06": -25, "DD-r²SCAN": -22, "r²SCAN": -25}, "growth_of_its_distance_from_the_conduction_band_meV_per_GPa": {"HSE06": 78, "DD-r²SCAN": 74, "r²SCAN": 76}}, {"transition": "(0/-1)", "notes": ["These charges' lowest forms are different centres, on unlike sites, along unlike axes or with their parts exchanged. So this level and its shifts hold only if the defect can move from one to the other."], "above_the_valence_band_eV": {"HSE06": 2.15, "DD-r²SCAN": 2.95, "r²SCAN": 1.27}, "growth_of_its_distance_from_the_valence_band_meV_per_GPa": {"HSE06": 4, "DD-r²SCAN": 4, "r²SCAN": 4}, "growth_of_its_distance_from_the_conduction_band_meV_per_GPa": {"HSE06": 48, "DD-r²SCAN": 48, "r²SCAN": 48}}], "agreement_of_the_methods": "Each of the defect's volumes and slopes has 3 methods. Of the 18 that aren't close to zero, they agree on every sign, and their range is a median 9% of the largest size. They agree on the order of the charges' volumes.", "series_in_HSE06": {"hydrostatic_pressure": {"volume_change_%": [-1.5, 0.0, 1.5], "pressure_GPa": [3.84, 0.0, -3.49], "band_gap_eV": [4.052, 3.854, 3.665], "charge_+2": {"change_in_formation_energy_meV": [276, 0, -283], "the_same_at_the_conduction_band_meV": [673, 0, -660], "mean_distance_from_N_to_its_1_nearest_N_Å": [1.22, 1.219, 1.217]}, "charge_0": {"change_in_formation_energy_meV": [100, 0, -95], "mean_distance_from_N_to_its_3_nearest_Ge_Å": [1.909, 1.918, 1.928]}, "charge_-1": {"change_in_formation_energy_meV": [116, 0, -113], "mean_distance_from_N_to_its_3_nearest_Ge_Å": [1.858, 1.865, 1.873]}, "(+2/0)_between_different_centres_above_the_valence_band_eV": [1.364, 1.452, 1.546], "(0/-1)_between_different_centres_above_the_valence_band_eV": [2.169, 2.153, 2.135]}, "biaxial_strain_on_(0 0 1)": {"strain_%": [-2.0, -1.0, 0.0, 1.0, 2.0], "stress_GPa": [-8.97, -4.23, 0.0, 3.73, 6.98], "volume_change_per_unit_strain": 1.39, "band_gap_eV": [4.126, 3.977, 3.854, 3.756, 3.685], "rise_of_the_valence_top_beyond_its_mean_slope_meV": [-15, -4, 0, -4, -15], "charge_+2": {"change_in_formation_energy_meV": [471, 246, 0, -263, -543], "the_same_at_the_conduction_band_meV": [1016, 493, 0, -459, -880], "mean_distance_from_N_to_its_1_nearest_N_Å": [1.223, 1.221, 1.219, 1.217, 1.215]}, "charge_0": {"change_in_formation_energy_meV": [168, 77, 0, -62, -110], "mean_distance_from_N_to_its_3_nearest_Ge_Å": [1.903, 1.91, 1.918, 1.926, 1.933]}, "charge_-1": {"change_in_formation_energy_meV": [212, 100, 0, -90, -170], "mean_distance_from_N_to_its_3_nearest_Ge_Å": [1.853, 1.86, 1.865, 1.87, 1.874]}, "(+2/0)_between_different_centres_above_the_valence_band_eV": [1.3, 1.367, 1.452, 1.552, 1.668], "(0/-1)_between_different_centres_above_the_valence_band_eV": [2.198, 2.177, 2.153, 2.126, 2.093]}, "uniaxial_stress_along_[1 0 0]_unless_another_is_named": {"strain_%": [-1.0, 0.0, 1.0], "stress_GPa": [-2.19, 0.0, 2.19], "volume_change_per_unit_strain": 0.38, "band_gap_eV": [3.891, 3.854, 3.829], "rise_of_the_valence_top_beyond_its_mean_slope_meV": [-7, 0, -6], "charge_+2": {"direction": ["[1 0 0]", null, "[0 1 0]"], "change_in_formation_energy_meV": [32, 0, -106], "the_same_at_the_conduction_band_meV": [106, 0, -155], "mean_distance_from_N_to_its_1_nearest_N_Å": [1.219, 1.219, 1.218]}, "charge_0": {"direction": ["[1 0 0]", null, "[0 1 0]"], "change_in_formation_energy_meV": [15, 0, -22], "mean_distance_from_N_to_its_3_nearest_Ge_Å": [1.916, 1.918, 1.92]}, "charge_-1": {"direction": ["[0 1 0]", null, "[1 0 0]"], "change_in_formation_energy_meV": [28, 0, -24], "mean_distance_from_N_to_its_3_nearest_Ge_Å": [1.864, 1.865, 1.867]}, "(+2/0)_between_different_centres_above_the_valence_band_eV": [1.444, 1.452, 1.493], "(0/-1)_between_different_centres_above_the_valence_band_eV": [2.166, 2.153, 2.152]}}, "run_times": ["HSE06 relaxation and search for lower states of the perfect supercell, in the DFT code (144 atoms): 21 s on one H200.", "HSE06 relaxation and search for lower states, in the DFT code, 3 runs (144 atoms): 27 s each on one H100.", "HSE06 relaxations and searches for lower states under strain of the perfect supercell, in the DFT code, 3 runs (144 atoms): 35 to 42 s each on one H200.", "HSE06 relaxations and searches for lower states under strain of the perfect supercell, in the DFT code (144 atoms): 75 s on one H100.", "HSE06 relaxations and searches for lower states under strain, in the DFT code, 3 runs (144 atoms): 134 to 188 s each on one H100.", "DD-r²SCAN relaxation and search for lower states of the perfect supercell, in the DFT code (144 atoms): 28 s on one H200.", "DD-r²SCAN relaxation and search for lower states, in the DFT code, 3 runs (144 atoms): 36 to 49 s each on one H100.", "r²SCAN relaxation and search for lower states of the perfect supercell, in the DFT code (144 atoms): 155 s on 8 vCPUs (Intel Xeon).", "r²SCAN relaxation and search for lower states, in the DFT code, 3 runs (144 atoms): 230 to 751 s each on 8 vCPUs (Intel Xeon)."]}